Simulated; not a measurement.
{"series": "Single impacts of Ar at 15 eV on fluorinated monoclinic HfO₂(-111), with 18.3 F per nm², along the normal", "what_changes": "the aim", "about": "These values are gathered from the members' own records, and the series may have further members that aren't given here. A pair of members is compared in the methods that have both. The methods disagree on it if two put it in opposite orders, each by more than any stated margin, and it's otherwise too close to tell if one is within that margin. Signs are counted likewise. A percentage is null where the mean size is within the margin. Agreement between methods doesn't show that they're right.", "quantities": [{"quantity": "the share of its energy that the projectile takes away, in %", "methods_and_checks": ["Each value is from one trajectory of a neutral atom into a slab at rest, by Born–Oppenheimer dynamics in VASP in the functional that is named. It hasn't been checked against measurements. The periodic cells are small, which can change what leaves and the damage. Such cells were tested against much larger ones with Ar, on a learned potential. Where either cell lost an atom off its top, both lost as many in about 70%. The counts of broken bonds differed by 28% of their mean. Bonds are judged by distance."], "members": [{"member": "a point 0.1 Å from the highest Hf atom", "note": "In r²SCAN: The Ar is reflected, and keeps 2.03 eV (13.5% of its energy). Nothing else leaves within 324 fs. Once relaxed, atoms of the slab that have moved by over 1 Å: 2 F (the deepest began 0.7 Å beneath the host's top), of which 1 took a like atom's place. The furthest move is 2.65 Å. Bonds between its remaining atoms that are broken: 4 Hf–F and 2 Hf–O. New ones: 4 Hf–F and 1 Hf–O (2.17 to 2.45 Å). Its own record lists a doubt.", "r²SCAN": 13.5}, {"member": "a point 0.1 Å from the highest atom, which is F", "note": "In r²SCAN: The Ar is reflected, and keeps 0.50 eV (3.4% of its energy). Nothing else leaves within 177 fs. Once relaxed, atoms of the slab that have moved by over 1 Å: 2 F (the deepest began 0.7 Å beneath the host's top), of which 1 took a like atom's place. The furthest move is 2.65 Å. Bonds between its remaining atoms that are broken: 4 Hf–F and 1 Hf–O. New ones: 4 Hf–F and 1 Hf–O (2.18 to 2.41 Å). Its own record lists a doubt.", "r²SCAN": 3.4}, {"member": "a point 0.1 Å from the middle of the widest gap between the top atoms", "note": "In r²SCAN: The Ar is reflected, and keeps 5.23 eV (34.9% of its energy). Nothing else leaves within 168 fs. Once relaxed, atoms of the slab that have moved by over 1 Å: none. The furthest move is 0.74 Å. Bonds between its remaining atoms that are broken: 1 Hf–F. New ones: none. That is only a rearrangement, within 0.2 eV of the untouched slab's energy. Its own record lists a doubt.", "r²SCAN": 34.9}, {"member": "point 1 of an evenly scattered sequence", "note": "In r²SCAN: The Ar is reflected, and keeps 2.49 eV (16.6% of its energy). Nothing else leaves within 262 fs. Once relaxed, atoms of the slab that have moved by over 1 Å: none. The furthest move is 0.69 Å. Bonds between its remaining atoms that are broken: 1 Hf–F. New ones: none. That is only a rearrangement, within 0.2 eV of the untouched slab's energy. Its own record lists a doubt.", "r²SCAN": 16.6}]}, {"quantity": "the projectile's greatest depth beneath the host's highest atom, in Å", "methods_and_checks": ["Each value is from one trajectory of a neutral atom into a slab at rest, by Born–Oppenheimer dynamics in VASP in the functional that is named. It hasn't been checked against measurements."], "members": [{"member": "a point 0.1 Å from the highest Hf atom", "note": "Its own record lists a doubt.", "r²SCAN": -1.97}, {"member": "a point 0.1 Å from the highest atom, which is F", "note": "Its own record lists a doubt.", "r²SCAN": -2.89}, {"member": "a point 0.1 Å from the middle of the widest gap between the top atoms", "note": "Its own record lists a doubt.", "r²SCAN": -1.17}, {"member": "point 1 of an evenly scattered sequence", "note": "Its own record lists a doubt.", "r²SCAN": -0.88}]}, {"quantity": "the greatest kinetic energy of any of the slab's atoms, in eV", "methods_and_checks": ["Each value is from one trajectory of a neutral atom into a slab at rest, by Born–Oppenheimer dynamics in VASP in the functional that is named. It hasn't been checked against measurements."], "members": [{"member": "a point 0.1 Å from the highest Hf atom", "note": "Its own record lists a doubt.", "r²SCAN": 8.23}, {"member": "a point 0.1 Å from the highest atom, which is F", "note": "Its own record lists a doubt.", "r²SCAN": 7.19}, {"member": "a point 0.1 Å from the middle of the widest gap between the top atoms", "note": "Its own record lists a doubt.", "r²SCAN": 3.35}, {"member": "point 1 of an evenly scattered sequence", "note": "Its own record lists a doubt.", "r²SCAN": 3.4}]}, {"quantity": "the potential energy at the step with the greatest force on the projectile, in eV", "methods_and_checks": ["Single points in VASP on structures from one r²SCAN trajectory for each member, counted from the slab at rest and the projectile far away. All the methods share those structures, and what an impact leaves is partly chance, so their agreement doesn't make a jump between members a trend. No such energy has been checked against a measurement."], "members": [{"member": "a point 0.1 Å from the highest Hf atom", "note": "Its own record lists a doubt.", "r²SCAN": 5.47, "r²SCAN+rVV10": 5.37, "PBEsol": 5.17, "RPBE": 5.81, "HSE06": 5.46}, {"member": "a point 0.1 Å from the highest atom, which is F", "note": "Its own record lists a doubt.", "r²SCAN": 8.09, "r²SCAN+rVV10": 7.98, "PBEsol": 7.75, "RPBE": 8.54}, {"member": "a point 0.1 Å from the middle of the widest gap between the top atoms", "note": "Its own record lists a doubt.", "r²SCAN": 10.77, "r²SCAN+rVV10": 10.55, "PBEsol": 10.25, "RPBE": 11.81}, {"member": "point 1 of an evenly scattered sequence", "note": "Its own record lists a doubt.", "r²SCAN": 3.84, "r²SCAN+rVV10": 3.67, "PBEsol": 3.61, "RPBE": 4.4}], "agreement": {"margin": 0.2, "all methods": {"on_each_member's_sign": {"agree": 4, "disagree": 0}, "on_each_pair's_order": {"agree": 6, "disagree": 0}}, "r²SCAN+rVV10 against r²SCAN": {"on_each_member's_sign": {"agree": 4, "disagree": 0}, "on_each_pair's_order": {"agree": 6, "disagree": 0}, "mean_difference": -0.15, "mean_absolute_difference_as_percent_of_the_mean_size": 2.1, "mean_absolute_difference_in_changes_between_members_as_percent_of_their_mean_size": 1.8}, "PBEsol against r²SCAN": {"on_each_member's_sign": {"agree": 4, "disagree": 0}, "on_each_pair's_order": {"agree": 6, "disagree": 0}, "mean_difference": -0.347, "mean_absolute_difference_as_percent_of_the_mean_size": 4.9, "mean_absolute_difference_in_changes_between_members_as_percent_of_their_mean_size": 3.9}, "RPBE against r²SCAN": {"on_each_member's_sign": {"agree": 4, "disagree": 0}, "on_each_pair's_order": {"agree": 6, "disagree": 0}, "mean_difference": 0.598, "mean_absolute_difference_as_percent_of_the_mean_size": 8.5, "mean_absolute_difference_in_changes_between_members_as_percent_of_their_mean_size": 9.4}}}, {"quantity": "the lasting energy of the relaxed slab and of all that left it, in eV", "methods_and_checks": ["Single points in VASP on structures from one r²SCAN trajectory for each member, counted from the slab at rest and the projectile far away. All the methods share those structures, and what an impact leaves is partly chance, so their agreement doesn't make a jump between members a trend. No such energy has been checked against a measurement. The periodic cells are small, which can change what leaves and the damage. Such cells were tested against much larger ones with Ar, on a learned potential. Where either cell lost an atom off its top, both lost as many in about 70%. The counts of broken bonds differed by 28% of their mean. Bonds are judged by distance."], "members": [{"member": "a point 0.1 Å from the highest Hf atom", "note": "Its own record lists a doubt.", "r²SCAN": 1.23, "r²SCAN+rVV10": 1.25, "PBEsol": 1.23, "RPBE": 1.01}, {"member": "a point 0.1 Å from the highest atom, which is F", "note": "Its own record lists a doubt.", "r²SCAN": 1.35, "r²SCAN+rVV10": 1.35, "PBEsol": 1.32, "RPBE": 1.3}, {"member": "a point 0.1 Å from the middle of the widest gap between the top atoms", "note": "Its own record lists a doubt.", "r²SCAN": -0.01, "r²SCAN+rVV10": 0.02, "PBEsol": 0.01, "RPBE": -0.15}, {"member": "point 1 of an evenly scattered sequence", "note": "Its own record lists a doubt.", "r²SCAN": -0.02, "r²SCAN+rVV10": 0.02, "PBEsol": 0.0, "RPBE": -0.17}], "agreement": {"margin": 0.3, "all methods": {"on_each_member's_sign": {"agree": 2, "disagree": 0, "too_close_to_tell": 2}, "on_each_pair's_order": {"agree": 4, "disagree": 0, "too_close_to_tell": 2}}, "r²SCAN+rVV10 against r²SCAN": {"on_each_member's_sign": {"agree": 2, "disagree": 0, "too_close_to_tell": 2}, "on_each_pair's_order": {"agree": 4, "disagree": 0, "too_close_to_tell": 2}, "mean_difference": 0.0225, "mean_absolute_difference_as_percent_of_the_mean_size": 3.4, "mean_absolute_difference_in_changes_between_members_as_percent_of_their_mean_size": 2.4}, "PBEsol against r²SCAN": {"on_each_member's_sign": {"agree": 2, "disagree": 0, "too_close_to_tell": 2}, "on_each_pair's_order": {"agree": 4, "disagree": 0, "too_close_to_tell": 2}, "mean_difference": 0.0025, "mean_absolute_difference_as_percent_of_the_mean_size": 2.7, "mean_absolute_difference_in_changes_between_members_as_percent_of_their_mean_size": 3.2}, "RPBE against r²SCAN": {"on_each_member's_sign": {"agree": 2, "disagree": 0, "too_close_to_tell": 2}, "on_each_pair's_order": {"agree": 4, "disagree": 0, "too_close_to_tell": 2}, "mean_difference": -0.14, "mean_absolute_difference_as_percent_of_the_mean_size": 21.5, "mean_absolute_difference_in_changes_between_members_as_percent_of_their_mean_size": 9.7}}}]}